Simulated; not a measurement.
{"formula": "Fr3Ca2Cl7", "space_group": "I4/mmm", "property": "relaxed structure and formation energy", "method": {"name": "r²SCAN+rVV10", "program": "dft", "known_error": "On compounds with a large volume per atom in our tests, it missed measured formation enthalpies by 0.06 eV per atom and volumes by 1.7% on average."}, "notes": ["A learned potential took the relaxation's first steps, and DFT finished it. No distortion of lower symmetry was looked for, except any that an order of spins or orbitals brings, so the crystal may be unstable against one.", "The values with spin–orbit coupling rest on a further run, with no atom moved. All the others leave it out.", "The hull is built from a list of measured and predicted phases of these elements, in the same method. Most of those were relaxed by a learned potential and then loosely by DFT, which in a few left the potential's cell as it was.", "A label such as Fr1 counts that element's sites, in the structure's order.", "The formation energy is relative to bcc Fr (a calculated form, as the solid has never been made), fcc Ca and Cl₂ molecules.", "Our list of phases has no other structure of this formula, so none was compared.", "Nearly all the compounds of Fr from which the hull is built are copies of like elements' compounds, so a missing competing phase is likelier than usual.", "Francium has no stable isotope, so this crystal is radioactive.", "The gap of a halide in r²SCAN+rVV10 is typically 25 to 35% too narrow, by our tests."], "structure": {"cell": {"a": 5.375, "c": 28.159}, "sites": [["Fr", "2a", 0, 0, 0], ["Fr", "4e", 0, 0, 0.1833], ["Ca", "4e", 0, 0, 0.4033], ["Cl", "2b", 0, 0, 0.5], ["Cl", "4e", 0, 0, 0.3075], ["Cl", "8g", 0, 0.5, 0.0942]], "relaxed_in": "r²SCAN+rVV10", "before_relaxation": {"source": "a guess, made by putting other elements into another crystal's structure, with its cell estimated from like compounds, by learned potentials and a fit to DFT's volumes", "space_group": "I4/mmm", "cell": {"a": 5.468, "c": 28.459}, "sites": [["Fr", "2a", 0, 0, 0], ["Fr", "4e", 0, 0, 0.1823], ["Ca", "4e", 0, 0, 0.4029], ["Cl", "2b", 0, 0, 0.5], ["Cl", "4e", 0, 0, 0.3067], ["Cl", "8g", 0, 0.5, 0.0943]]}}, "values": {"formation_energy_eV_per_atom": -2.602, "energy_above_hull_meV_per_atom": 3, "band_gap_eV": 5.53, "gap_is_direct": false, "least_direct_gap_eV": 5.64, "density_g_per_cm3": 4.07, "volume_Å3_per_atom": 33.89, "magnetic_order": "none", "formation_energy_with_spin_orbit_eV_per_atom": -2.601, "band_gap_with_spin_orbit_eV": 5.52, "least_direct_gap_with_spin_orbit_eV": 5.54, "dimensions_of_bonding": 3, "is_polar": false, "nearest_neighbours_Å": {"Ca–Cl": 2.69, "Fr–Cl": 3.5}, "neighbours": {"Fr1": "12 Cl (8 at 3.78 and 4 at 3.80 Å) [FrCl₁₂ cuboctahedron]", "Fr2": "9 Cl (1 at 3.50, 4 at 3.68 and 4 at 3.81 Å)", "Ca": "6 Cl (4 at 2.69, 1 at 2.70 and 1 at 2.72 Å) [CaCl₆ octahedron]", "Cl1": "2 Ca at 2.72 Å (180° apart) and 4 Fr at 3.80 Å", "Cl2": "1 Ca at 2.70 Å and 5 Fr (1 at 3.50 and 4 at 3.81 Å)", "Cl3": "2 Ca at 2.69 Å (177° apart) and 4 Fr (2 at 3.68 and 2 at 3.78 Å)"}, "lowest_mixture_of_other_formulas": [{"formula": "FrCaCl3", "space_group": "Pm-3m", "share_of_atoms": 0.833, "formation_energy_eV_per_atom": -2.673, "structure_is_by_analogy": true}, {"formula": "FrCl", "space_group": "Pm-3m", "share_of_atoms": 0.167, "formation_energy_eV_per_atom": -2.266, "structure_is_by_analogy": true}], "energy_above_that_mixture_meV_per_atom": 3}, "notes_on_the_results": {"notes": ["Through its 6 Cl, Ca shares corners with 5 Ca (Ca–Cl–Ca 177 to 180°). That count leaves out Fr.", "The relaxed crystal is itself among the listed phases, one built by analogy with a form of Cs₃Ca₂Cl₇.", "No moments survive from a start with parallel spins.", "The band gap is indirect, from the zone-boundary point k = (0.5, 0.5, 0) to Γ. The least direct gap lies at Γ. Here k is in the reciprocal axes of the conventional cell."]}, "run_times": {"relaxation_and_ground_state": ["The learned potential PET-MAD, first guess at the structure, which DFT may not use (12 atoms): 14 s on 4 vCPUs (AMD EPYC).", "r²SCAN+rVV10 single point, 3 runs (12 atoms): from 25 s (25 k-points) to 1.7 min (25 k-points, spin-polarised) on 4 vCPUs (Intel Xeon), summing to 2.9 min.", "r²SCAN+rVV10 relaxation (12 atoms, 25 k-points, 7 steps): 2.9 min on 4 vCPUs (Intel Xeon).", "r²SCAN+rVV10 single point with band energies (12 atoms, 25 k-points, bands at 30 k-points): 19 s on 16 vCPUs (Intel Xeon).", "r²SCAN+rVV10 single point with band energies (12 atoms, 25 k-points, bands at 7 k-points): 29 s on 4 vCPUs (Intel Xeon).", "r²SCAN+rVV10+SOC single point with band energies (12 atoms, 25 k-points, bands at 8 k-points): 52 s on 16 vCPUs (Intel Xeon).", "Together these used 45 vCPU-minutes."]}}